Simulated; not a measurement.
{"formula": "Mn2CuAl3", "space_group": "P4/mmm", "property": "plasma frequency and Fermi velocity", "method": {"name": "r²SCAN", "program": "The DFT code and BoltzTraP2 26.3.1", "known_error": "In our tests on 28 metals, its plasma frequencies missed the measured ones by 13% in the median and were mostly too high, most of all in the magnets Fe and FeSn, at 1.7 and 2.6 times the measured."}, "notes": ["BoltzTraP2 interpolated the bands from 598 irreducible k-points. The sums over the Fermi surface are at 300 K, without spin–orbit coupling. The plasma frequency is Drude's, unscreened. All electrons are taken to have one mean free path λ, which isn't calculated. Correlations that make electrons heavier are left out.", "These are the figures of the magnetic order that is given, and can change much with that order.", "The remaining notes are on the crystal's structure and ground state.", "r²SCAN can give a metal moments that are too large, or that the real one lacks, and can choose the wrong order.", "r²SCAN's large moments on Mn made several metals' volumes over 5% too large in our tests."], "values": {"plasma_frequency_eV": 4.22, "rms_fermi_velocity_1e5_m_per_s": 5.05, "resistivity_times_mean_free_path_1e-16_ohm_m2": 15.5, "lowest_plasma_frequency_eV": 3.78, "highest_plasma_frequency_eV": 5.0, "resistivity_times_mean_free_path_along_best_axis_1e-16_ohm_m2": 13.1, "resistivity_times_mean_free_path_along_worst_axis_1e-16_ohm_m2": 17.0}, "structure": {"cell": {"a": 2.795, "c": 10.367}, "sites": [["Mn", "2g", 0, 0, 0.3284], ["Cu", "1a", 0, 0, 0], ["Al", "1d", 0.5, 0.5, 0.5], ["Al", "2h", 0.5, 0.5, 0.1598]], "relaxed_in": "r²SCAN", "starting_structure": "a guess, made by putting other elements into another crystal's structure, and relaxing or resizing it with learned potentials"}, "ground_state": {"method": "r²SCAN", "program": "dft", "energy_above_hull_meV_per_atom": 2, "magnetic_order": "antiferromagnetic"}, "notes_on_the_results": {"notes": ["The plasma frequency is 3.78 eV in the ab plane and 5.00 along c, with a root mean square of 4.22. On their own k-mesh, these sums have 0.36 states per eV and atom at the Fermi level.", "The resistivity times λ is 17.0 × 10⁻¹⁶ Ω m² in the ab plane and 13.1 along c, with a harmonic mean of 15.5."]}, "run_times": {"this_property": ["r²SCAN single point with band energies (6 atoms, 1,176 k-points, bands at 98 k-points, spin-polarised): 34 s on 4 vCPUs (AMD EPYC).", "r²SCAN single point with band energies, 4 runs (6 atoms, 1,176 k-points, spin-polarised): from 13 s (bands at 255 k-points) to 19 s (bands at 320 k-points) on 16 vCPUs (AMD EPYC), summing to 63 s.", "BoltzTraP2, band interpolation and Boltzmann transport, 3 runs (6 atoms, 8 bands): from 11 s (255 irreducible k-points) to 18 s (598 irreducible k-points) on 4 vCPUs (AMD EPYC), summing to 41 s.", "Together these used 22 vCPU-minutes."]}}